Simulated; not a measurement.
{"material": "amorphous Al₆₅Si₂₃La₁₂ oxide", "family": "silicate, aluminate and oxynitride glasses", "design": {"Al": 65, "Mg": 0, "Sr": 0, "La": 12, "Y": 0, "Sc": 0, "Ta": 0, "Ti": 0, "nitrogen": 0}, "nominal_atomic_percent": {"Al": 24.86, "Si": 8.79, "La": 4.59, "O": 61.76}, "method": "One small cell of this glass, which a learned potential quenched from the melt. r²SCAN in the DFT code relaxed the atoms without spin, in a cell whose volume the potential had set, and HSE06 was run on the result. A gap lies between a cell's highest filled and lowest empty levels at Γ, so tail and defect states count. The formation energy is from the elements' crystals and O₂ and N₂ molecules, with no correction. The quench is many orders of magnitude faster than any real melt's, and the glass has no hydrogen or pores, so a deposited film may be denser or lighter. This composition may crystallise or unmix when it is really melted.", "check_against_measurements": "None of these values has been checked against measurements.", "atoms_in_the_cell": {"Al": 20, "La": 4, "O": 50, "Si": 7}, "shows_crystalline_order": false, "formation_energy_ev_per_atom": -3.176, "r2scan_gap_ev": 4.416, "hse06_gap_ev": 5.44, "relaxation": {"converged": true, "steps": 10, "energy_change_ev": -0.098, "largest_force_left_ev_per_angstrom": 0.029}, "structure_from_the_learned_potential": {"cubic_cell_side_angstrom": 10.159, "positions_angstrom": {"Al": [[7.077, 6.848, 5.321], [6.065, 7.303, 1.304], [0.716, 3.246, 0.011], [2.803, 7.361, 7.019], [8.121, 2.57, 7.17], [2.742, 4.858, 5.2], [2.027, 0.056, 6.238], [3.717, 5.159, 1.969], [2.674, 2.391, 7.571], [0.694, 5.16, 7.118], [7.875, 5.307, 2.873], [4.183, 7.014, 3.967], [8.142, 8.499, 3.142], [0.272, 2.685, 5.854], [5.913, 3.806, 4.88], [5.579, 6.834, 8.128], [4.825, 9.825, 7.746], [5.915, 9.606, 4.833], [8.064, 1.579, 3.963], [10.004, 8.491, 0.5]], "La": [[9.122, 8.476, 7.444], [0.848, 7.069, 3.663], [8.249, 5.484, 9.263], [3.532, 1.806, 0.542]], "O": [[9.173, 2.262, 2.832], [2.95, 5.35, 0.429], [4.281, 8.053, 7.852], [5.776, 7.812, 4.53], [2.905, 0.323, 1.995], [9.575, 6.312, 7.541], [2.763, 5.566, 3.402], [7.449, 10.048, 3.867], [9.631, 8.646, 2.233], [9.607, 3.723, 7.093], [1.145, 5.819, 5.518], [8.594, 1.011, 7.937], [1.23, 7.367, 0.461], [1.557, 8.594, 6.722], [6.008, 1.626, 1.245], [1.227, 3.248, 1.692], [2.037, 6.251, 8.202], [9.39, 2.418, 9.996], [6.068, 9.877, 6.534], [6.99, 7.084, 7.061], [4.877, 6.464, 2.325], [1.943, 0.101, 4.511], [0.948, 3.295, 4.355], [6.119, 6.764, 9.808], [4.608, 3.614, 1.901], [4.389, 2.751, 8.229], [7.861, 0.263, 0.162], [6.108, 9.05, 1.489], [7.541, 6.953, 2.291], [8.811, 7.713, 9.639], [7.109, 3.369, 8.607], [3.577, 6.56, 5.63], [8.749, 2.016, 5.504], [1.196, 1.501, 6.726], [6.544, 2.641, 3.618], [4.253, 4.02, 4.901], [3.389, 0.588, 7.263], [1.956, 2.502, 9.208], [5.294, 5.16, 7.747], [9.597, 4.917, 2.901], [6.436, 3.086, 6.389], [7.148, 4.239, 1.654], [4.558, 0.159, 4.057], [8.553, 7.641, 4.693], [0.496, 4.939, 9.714], [5.246, 0.133, 9.438], [2.104, 3.907, 6.722], [6.996, 5.228, 4.484], [0.104, 9.966, 9.675], [3.031, 8.234, 3.42]], "Si": [[9.087, 0.934, 9.489], [6.135, 3.046, 2.047], [5.672, 3.611, 7.812], [1.73, 6.055, 9.822], [3.118, 9.888, 3.464], [0.172, 3.392, 2.931], [6.318, 0.147, 0.512]]}}, "structure_relaxed_by_dft": {"cubic_cell_side_angstrom": 10.159, "positions_angstrom": {"Al": [[7.098, 6.851, 5.326], [6.062, 7.28, 1.289], [0.736, 3.28, 0.015], [2.825, 7.39, 7.048], [8.104, 2.557, 7.173], [2.742, 4.886, 5.211], [2.053, 0.073, 6.268], [3.712, 5.151, 1.971], [2.681, 2.421, 7.587], [0.669, 5.144, 7.062], [7.851, 5.276, 2.877], [4.176, 7.002, 3.975], [8.118, 8.478, 3.103], [0.248, 2.638, 5.837], [5.905, 3.796, 4.895], [5.598, 6.843, 8.112], [4.87, 9.853, 7.737], [5.908, 9.599, 4.823], [8.044, 1.55, 3.953], [10.003, 8.533, 0.487]], "La": [[9.202, 8.508, 7.45], [0.855, 7.07, 3.609], [8.279, 5.499, 9.228], [3.503, 1.727, 0.537]], "O": [[9.14, 2.224, 2.812], [2.948, 5.378, 0.439], [4.322, 8.083, 7.831], [5.777, 7.802, 4.54], [2.84, 0.301, 2.011], [9.573, 6.293, 7.525], [2.787, 5.571, 3.414], [7.438, 10.022, 3.854], [9.613, 8.653, 2.214], [9.595, 3.701, 7.062], [1.109, 5.809, 5.469], [8.567, 1.012, 7.974], [1.219, 7.39, 0.476], [1.574, 8.614, 6.753], [5.982, 1.601, 1.275], [1.22, 3.224, 1.698], [2.047, 6.281, 8.214], [9.4, 2.475, 9.985], [6.09, 9.914, 6.51], [7.022, 7.105, 7.065], [4.881, 6.449, 2.325], [1.941, 0.099, 4.541], [0.907, 3.243, 4.34], [6.124, 6.763, 9.793], [4.558, 3.57, 1.907], [4.39, 2.781, 8.236], [7.909, 0.302, 0.239], [6.156, 9.032, 1.489], [7.543, 6.916, 2.257], [8.822, 7.764, 9.594], [7.104, 3.388, 8.606], [3.565, 6.568, 5.652], [8.735, 1.947, 5.506], [1.209, 1.515, 6.749], [6.515, 2.616, 3.639], [4.252, 4.029, 4.918], [3.415, 0.604, 7.291], [1.969, 2.519, 9.227], [5.319, 5.177, 7.699], [9.575, 4.882, 2.868], [6.434, 3.064, 6.391], [7.095, 4.214, 1.676], [4.545, 0.149, 4.067], [8.563, 7.629, 4.652], [0.497, 4.97, 9.733], [5.319, 0.127, 9.434], [2.108, 3.936, 6.724], [6.994, 5.219, 4.496], [0.115, 10.012, 9.665], [3.032, 8.23, 3.434]], "Si": [[9.098, 0.979, 9.509], [6.087, 3.021, 2.071], [5.681, 3.626, 7.811], [1.729, 6.086, 9.825], [3.102, 9.88, 3.484], [0.144, 3.35, 2.92], [6.358, 0.151, 0.526]]}}, "run_times": ["a learned potential's quench at 7 K/ps in LAMMPS, 4 melts to a run, 4 runs (400 atoms): 3,576 to 4,185 s each on 4 vCPUs (AMD EPYC).", "a learned potential's quench of 6 small cells in LAMMPS (81 atoms): 307 s on 4 vCPUs (AMD EPYC).", "r²SCAN relaxation, 6 runs (81 atoms): 26 to 65 s each on 16 vCPUs (AMD EPYC, Intel Xeon).", "r²SCAN single point, 6 runs (81 atoms): 6 to 24 s each on 16 vCPUs (AMD EPYC, Intel Xeon).", "HSE06 single point, 6 runs (81 atoms): 13 to 32 s each on 16 vCPUs (AMD EPYC, Intel Xeon)."]}